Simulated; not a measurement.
{"film": "amorphous Ga₂O₃", "defect": "one added F", "series": "Added F atoms in amorphous Ga₂O₃, from site to site", "method": "Plane-wave PAW DFT in our DFT code, at the one k-point (¼, ¼, ¼) and at the film's own fixed lattice. r²SCAN found the structures, with the middle of a smooth cutoff at 330 eV in the searches and then at 540 eV. HSE06, DD-PBE0 and HISS are single points at those structures, at 510 eV. DD-PBE0 has 1/ε∞ = 0.307 of exact exchange, by the film's calculated ε∞, and HISS is a double range-separated hybrid. An even number of electrons was relaxed without spin, and then tested for a lower magnetic state in r²SCAN, but not in the hybrids. \"HSE06, relaxed\" is no single point, but has each structure converged again in HSE06. At each charge DFT relaxed starting structures about the site. Where a first round of those gave a form of the wanted sort, with an even number of electrons, a learned potential proposed more. The lowest form of that sort was taken, which needn't be the lowest in the cell. Where hops were searched, it then settled, step by step, into any lower minimum that it reaches with its charge kept, either over less than 0.2 eV or, if that minimum is no hop away, by a way no higher than its lowest hop. The film wasn't annealed about it. Only the ion F⁻ was searched, between the film's atoms or in the place of an O that it pushes out. The first starts lay within about 3.5 Å of the chosen O, and were followed wherever they relaxed to. A hop moves the defect by over 1.5 Å, or changes which anions are bonded to each other. It keeps its charge all the way, and in r²SCAN has a barrier back of at least 0.15 eV. Ways on which the charge leaves for a band weren't aimed at, and don't count. A move of under 2.5 Å counts only if the ion both loses a metal and gains one. Changing places with an O was hardly searched. A hop may only cross the void that it's in, and leaving that can take several times as much, so the lowest doesn't show how mobile it is. A hop's barrier is r²SCAN's highest saddle over the start, with no zero-point energy or correction for images. Where it has several, those within 0.1 eV of that one were tested too, and some lower ones, as where its prefactor is large. Its rate adds the waiting time over any of them that lengthens the wait by a quarter or more in some method. An untested one may still be the slowest. A rate is along that one way, and counts no time in any minimum but the start. A hop's end may fall further. A single hop may be undone, so these aren't the activation energies of diffusion. Climbing-image nudged elastic bands (NEBs) ran towards the likeliest neighbouring minima. A saddle was sought at each hump, and any that converged was relaxed down both sides, until saddles, or NEBs with no hump, joined the two ends, or a few rounds had run. The lowest hops found are given, with each sort of end in turn. Rates are from harmonic transition-state theory with quantum modes and no thermal expansion, times Skodje and Truhlar's tunnelling factor for a parabolic barrier. A prefactor is one saddle's rate divided by exp(−barrier/kT), so it includes the zero-point energy, which the barrier leaves out. Every method's rate has r²SCAN's prefactor, in which any other mode within 15 cm⁻¹ of zero counts as 15. The modes are the whole cell's, at the lower cutoff. Structures and charges are r²SCAN's. A way that was still unjoined after a few rounds of NEBs was dropped, unless those put it under every joined hop, in which case more were run. In, Ga and Zn count as bonded to O, F or N within 2.65, 2.35 and 2.5 Å, and to Cl within 0.35 more. Two anions are bonded within 2.1 Å, or 2.3 with Cl. A metal's count of O leaves out an added O₂. Its bond to O is broken or made if it passes that length by 0.15 Å on both sides.", "film's_making": "The film is modelled by 8 cubic, periodic and stoichiometric cells of 180 atoms, with no surface and no hydrogen of their own. A learned potential cooled each from a melt, at 10 K/ps from 1,900 to 700 K, at no pressure. r²SCAN relaxed the cells to zero pressure, though a cube keeps a shear stress of about 1 GPa, and aged them: it put a vacancy (neutral, and +2) or a proton at each O, or a hydride beside each metal atom, relaxed, undid that and relaxed again, and kept any form that was over 0.04 eV lower with no O–O or metal–metal bond. A wider search can still find lower ones. A sputtered or ALD film isn't made so, and its structure may differ.", "known_errors": "At 14 sites of seven such defects in two compositions, r²SCAN's search was repeated with about twice the starts and paths. Two, of F and Cl in an O's place, found lower starts and hadn't ended. Of the others' 14 lowest barriers, eight stayed within 0.05 eV, and six fell, by 3 to 23%, so a lower hop is often missed. Converged again in cells four times as large, in r²SCAN at the lower cutoff, 13 barriers moved by 0.06 eV (root mean square; 4% of their mean), and one of them by about 20%. Another, which moves 26 atoms, didn't converge there. At the same structures, 94 r²SCAN barriers, none of them O₂'s, differed in VASP by 0.05 eV (root mean square; 4% of their mean), and the oxide ion's by 9%. Against the RPA at the same structures, 131 barriers of F, Cl, N₂ and the oxide ion differed by 8% in r²SCAN, 4% in HSE06, 5% in DD-PBE0 and 14% in HISS (root mean squares, over their mean of 1.3 eV). These defects' prefactors weren't tested, and nor was the harmonic approximation.", "lab_check": "We know of no measured barrier or rate that is surely this defect's, so these values are unchecked.", "cell": {"atoms": "Ga72 O108", "side_Å": 12.88, "film's_density_g/cm³": 5.26}, "site": "cell 2, site 148, an O that was chosen at random, apart from its cell's others", "charges": [{"charge": "−1", "start": {"it_is": "a fluoride ion", "its_anions": [{"atom": "F", "its_metals_(and_how_many_O_each_has)": "Ga at 2.07 Å (5 O), Ga at 2.18 Å (4 O)", "Bader_charge_e": -0.82}]}, "search": "21 relaxations at neighbouring places, 16 NEBs and 21 saddles, some of which may be the same", "hops": [{"hop": "F moves to another place", "its_move_Å": 2.86, "its_metals": {"kept": "Ga", "lost": "Ga", "gained": "Ga"}, "saddles_on_the_way": 1, "film's_change": {"furthest_move": "F by 2.86 Å", "move_over_0.5_Å": "1 F and 1 O"}, "saddle": {"its_unstable_mode_moves_most": "F", "its_anions": [{"atom": "F", "its_metals_(and_how_many_O_each_has)": "Ga at 1.97 Å (4 O), Ga at 2.31 Å (4 O)", "Bader_charge_e": -0.81}], "atoms_within_3.5_Å_of_the_moving_F_xyz": "F 0.00 0.00 0.00; Ga -0.41 1.60 1.08; Ga 1.46 1.16 -1.36; O 1.27 2.00 0.30; O -1.93 0.55 1.57; O 2.20 -0.53 -1.49; O -0.29 -1.68 -2.36; Ga 2.50 -1.58 0.04; O -1.41 -2.59 0.68; O 1.14 -2.86 -0.35; Ga -1.08 -2.81 -1.14; Ga 0.37 -2.91 1.44; O 0.48 1.38 -2.92; Ga 2.41 1.45 1.69; O -1.73 2.76 0.58; O 1.99 -1.99 1.80; Ga -1.75 -0.85 2.73", "imaginary_wavenumber_cm⁻¹": 117}, "end": {"it_is": "a fluoride ion", "its_anions": [{"atom": "F", "its_metals_(and_how_many_O_each_has)": "Ga at 1.95 Å (4 O), Ga at 2.07 Å (4 O)", "Bader_charge_e": -0.79}]}, "end_over_the_start_eV": {"r²SCAN": 0.45, "HSE06": 0.39, "DD-PBE0": 0.4, "HISS": 0.4, "HSE06, relaxed": 0.39}, "barrier_eV": {"r²SCAN": 0.79, "HSE06": 0.75, "DD-PBE0": 0.77, "HISS": 0.78, "HSE06, relaxed": 0.75}, "barrier's_range_across_methods": {"eV": 0.04, "percent_of_their_mean": 5}, "zero-point_change_eV": 0.01, "rates": {"100 °C": {"prefactor_THz": 2.2, "log10_of_the_rate_per_second": {"r²SCAN": 1.7, "HSE06": 2.2, "DD-PBE0": 2.0, "HISS": 1.9, "HSE06, relaxed": 2.2}, "range_in_decades": 0.5}, "250 °C": {"prefactor_THz": 2.4, "log10_of_the_rate_per_second": {"r²SCAN": 4.8, "HSE06": 5.1, "DD-PBE0": 5.0, "HISS": 4.9, "HSE06, relaxed": 5.2}, "range_in_decades": 0.4}, "400 °C": {"prefactor_THz": 2.5, "log10_of_the_rate_per_second": {"r²SCAN": 6.5, "HSE06": 6.8, "DD-PBE0": 6.6, "HISS": 6.6, "HSE06, relaxed": 6.8}, "range_in_decades": 0.3}}}], "barriers_of_the_other_hops_that_were_found,_in_r²SCAN_at_the_lower_cutoff_eV": [1.57, 1.6, 1.95, 2.0], "notes": ["r²SCAN's search also met a minimum 0.44 eV under the start, with the defect 5.5 Å away and 3 of the atoms moved by over 0.5 Å."]}], "note_on_the_runs": "A run of rough relaxations has up to four, with the time of all and the steps of the longest.", "run_times": ["rough r²SCAN relaxations of a search, in our DFT code, 6 runs (181 atoms): 315 to 1,502 s each on 4 vCPUs (AMD EPYC, Intel Xeon).", "rough r²SCAN bands, with their saddles and descents, in our DFT code, 16 runs (181 atoms): 430 to 9,083 s each on 4 vCPUs (AMD EPYC, Intel Xeon).", "r²SCAN saddle search and single point, in our DFT code (181 atoms): 948 s on 8 vCPUs (Intel Xeon).", "single points in HSE06, DD-PBE0, HISS, with the search for lower states, in our DFT code, 3 runs (181 atoms): 41 to 48 s each on one H100.", "HSE06 saddle search and single point, in our DFT code (181 atoms): 29 s on one H100.", "r²SCAN relaxation and single point, in our DFT code, 2 runs (181 atoms): 782 to 787 s each on 8 vCPUs (Intel Xeon).", "HSE06 relaxation and single point, in our DFT code, 2 runs (181 atoms): 23 to 27 s each on one H100.", "the whole cell's rough r²SCAN force constants, by finite differences, in our DFT code, 3 runs (181 atoms): 233 to 250 s each on one H100."]}